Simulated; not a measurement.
{"property": "how strain changes a point defect's energies", "host": "zinc-blende ZnTe", "formula": "ZnTe", "defect": "a vacancy of Te paired with a vacancy of Zn", "symbol": "v_Te–v_Zn", "method": "Plane-wave PAW DFT, in a supercell of 256 sites with one k-point away from Γ, Gaussian smearing of 0.01 eV and no symmetry, at 0 K and without vibrations, dispersion or spin–orbit coupling. Each charge starts from its own lowest site, structure and spin, which a search of many sites, rebonded shapes and random moves had found in r²SCAN and HSE06, without strain and with an older build. Other low shapes or spins were tried again here, and any that came lower was taken. HSE06 relaxed the atoms to 0.005 eV/Å without strain, and to 0.01 at each strain of the series. DD-r²SCAN and r²SCAN each moved the atoms again, without strain. Each method has its own lattice and elastic constants, and its cutoff's middle is 390 eV in HSE06, 450 eV in DD-r²SCAN and 450 eV in r²SCAN. DD-r²SCAN is a dielectric-dependent global hybrid on r²SCAN, whose 12.7% of exact exchange is the inverse of r²SCAN's optical permittivity. G₀W₀ gives only the slope of the host's gap, on r²SCAN's orbitals and lattice and among 6×6×6 k-points. Each relaxed cell was searched for lower electronic states. A strained one starts from the unstrained structure and magnetic order, so another form may come lower under strain. Dipoles come from the stress less the perfect supercell's, averaged over the defect's own symmetry. Charged formation energies have Kumagai and Oba's correction, with r²SCAN's static permittivity and its slope in the strain. Their dipoles take the band edge's own slope, in place of the program's estimated offset.", "known_error": "Against measurements, and as a share of their mean size, HSE06 missed the volumes of 12 dopants in Si, Ge, GaAs and diamond by 20% on average, the pressure shifts of 16 levels in Si, Ge, GaAs and InP by 19%, and the traceless dipoles of 6 defects in Si and diamond by 26%, with every clear sign right. Most of those levels' shifts are largely the band's own. No other host was checked, and so no oxide or nitride.", "definitions": "Strain and stress are positive in tension. The conventional cell's a lies along x and its b in the plane of x and y, and tensors are listed as xx, yy, zz, yz, xz and xy. The elastic dipole is minus the formation energy's slope in the strain, with the atoms' chemical potentials fixed. The relaxation volume is that energy's slope in the pressure, where 1 Å³ is 6.24 meV/GPa. It's the crystal's change of volume at a fixed number of sites. An atom's listed neighbours are only its nearest, and may leave out bonds that are over about a tenth longer. So these volumes and the series leave out the new site that a vacancy's atom may take elsewhere, which its formation volume and enthalpy would include. A charged defect's values depend on where its electrons go, and have the Fermi level tied to the valence band's top unless they name the conduction band. Where a strain splits either edge, dipoles and slopes take its mean, while the series takes the highest valence state and the lowest conduction one. Under biaxial strain the crystal is a film on the named plane with a free face, and under uniaxial stress a bar along the named direction with free sides, both by linear elasticity. Slopes are for the printed orientation under each equivalent plane or direction. The series takes at each sign the one that lowers the energy most, as if the defect could turn. Each charge is oriented and turned by itself, so the difference of two charges' printed slopes needn't be a level's.", "notes": [], "host_crystal": {"space_group": "F-43m", "a_b_c_Å": {"HSE06": [6.146, 6.146, 6.146], "DD-r²SCAN": [6.111, 6.111, 6.111], "r²SCAN": [6.114, 6.114, 6.114]}, "volume_per_atom_Å3": {"HSE06": 29.02, "DD-r²SCAN": 28.53, "r²SCAN": 28.57}, "bulk_modulus_GPa": {"HSE06": 48, "DD-r²SCAN": 51, "r²SCAN": 50}, "elastic_constants_in_HSE06_GPa": {"C11": 69, "C12": 37, "C44": 32}, "band_gap_eV": {"HSE06": 2.16, "DD-r²SCAN": 2.5, "r²SCAN": 1.8}, "gap_under_pressure_meV_per_GPa": {"HSE06": 109.3, "DD-r²SCAN": 105.4, "r²SCAN": 101.0, "G₀W₀": 112.7}, "dipole_to_add_per_unit_charge_for_the_conduction_band_in_HSE06_eV": [5.2, 5.2, 5.2, 0.0, 0.0, 0.0]}, "states": [{"charge": 0, "net_spin_μB": 0, "structure_in_HSE06": {"point_group_within_0.04_Å": "3m", "in_words": "A site of Zn, which in the perfect crystal has 4 neighbours at a mean 2.66 Å, is empty, with 3 Te at 2.46 to 2.47 Å from its middle. A site of Te, which in the perfect crystal has 4 neighbours at a mean 2.66 Å, is empty, with 3 Zn at 3.30 Å from its middle. The host's other largest moves are Zn by 0.64 Å, Zn by 0.64 Å and Zn by 0.64 Å.", "nearest_atoms_Å": ["Te -2.19 0.67 2.19", "Te 0.67 -2.19 2.19", "Te -2.19 -2.19 -0.67", "Zn 2.66 -1.17 -2.66", "Zn -1.17 2.66 -2.66", "Zn 2.66 2.66 1.17"]}, "elastic_dipole_eV": {"HSE06": [1.1, 1.1, 1.1, 0.8, 0.8, -0.8], "DD-r²SCAN": [1.1, 1.1, 1.1, 0.8, 0.8, -0.8], "r²SCAN": [0.9, 0.9, 0.9, 0.8, 0.8, -0.8]}, "relaxation_volume_Å3": {"HSE06": 3.7, "DD-r²SCAN": 3.4, "r²SCAN": 3.0}, "slopes_of_the_formation_energy": {"meV_per_%_of_biaxial_strain": {"(0 0 1), (0 1 0), (1 0 0)": {"HSE06": -10, "DD-r²SCAN": -10, "r²SCAN": -8}}, "meV_per_%_of_strain_under_uniaxial_stress": {"[1 1 0], [1 0 -1], [0 1 -1]": {"HSE06": 3, "DD-r²SCAN": 3, "r²SCAN": 4}, "[1 -1 0], [0 1 1], [1 0 1]": {"HSE06": -13, "DD-r²SCAN": -13, "r²SCAN": -12}}}}, {"charge": -2, "net_spin_μB": 0, "structure_in_HSE06": {"point_group_within_0.04_Å": "1", "in_words": "A site of Zn, which in the perfect crystal has 4 neighbours at a mean 2.66 Å, is empty, with 3 Te at 2.47 to 2.48 Å from its middle. A site of Te, which in the perfect crystal has 4 neighbours at a mean 2.66 Å, is empty, with 2 Zn at 1.88 to 2.01 Å and 1 Zn at 3.21 Å from its middle. The host's other largest moves are Zn by 1.04 Å, Zn by 0.79 Å, Zn by 0.54 Å and Te by 0.31 Å.", "nearest_atoms_Å": ["Zn -0.06 1.54 -2.26", "Zn 1.73 -0.23 -2.23", "Te 0.66 -2.18 2.21", "Te -2.19 -2.19 -0.68", "Te -2.19 0.67 2.20", "Zn 2.60 2.61 1.11", "Te 3.61 -2.10 -0.84"]}, "elastic_dipole_eV": {"HSE06": [-10.3, -10.2, -7.0, 0.9, 0.1, 3.2], "DD-r²SCAN": [-11.3, -11.3, -7.8, 0.5, 0.5, 3.3], "r²SCAN": [-11.3, -11.2, -7.9, 0.9, 0.1, 3.2]}, "relaxation_volume_Å3": {"HSE06": -30.8, "DD-r²SCAN": -32.0, "r²SCAN": -32.5}, "relaxation_volume_with_the_Fermi_level_at_the_conduction_band_Å3": {"HSE06": -65.8, "DD-r²SCAN": -65.8, "r²SCAN": -64.9}, "slopes_of_the_formation_energy": {"meV_per_%_of_biaxial_strain": {"(0 0 1)": {"HSE06": 130, "DD-r²SCAN": 141, "r²SCAN": 139}, "(0 1 0)": {"HSE06": 63, "DD-r²SCAN": 68, "r²SCAN": 70}, "(1 0 0)": {"HSE06": 62, "DD-r²SCAN": 68, "r²SCAN": 68}}, "meV_per_%_of_strain_under_uniaxial_stress": {"[1 1 0], [1 0 -1]": {"HSE06": 32, "DD-r²SCAN": 38, "r²SCAN": 36}, "[1 -1 0]": {"HSE06": 96, "DD-r²SCAN": 103, "r²SCAN": 101}, "[0 1 1]": {"HSE06": 21, "DD-r²SCAN": 29, "r²SCAN": 25}, "[0 1 -1]": {"HSE06": 40, "DD-r²SCAN": 39, "r²SCAN": 43}, "[1 0 1]": {"HSE06": 30, "DD-r²SCAN": 29, "r²SCAN": 34}}}}], "levels": [{"transition": "(0/-2)", "above_the_valence_band_eV": {"HSE06": 1.67, "DD-r²SCAN": 1.67, "r²SCAN": 1.27}, "growth_of_its_distance_from_the_valence_band_meV_per_GPa": {"HSE06": -108, "DD-r²SCAN": -110, "r²SCAN": -111}, "growth_of_its_distance_from_the_conduction_band_meV_per_GPa": {"HSE06": 217, "DD-r²SCAN": 216, "r²SCAN": 212}}], "agreement_of_the_methods": "Each of the defect's volumes and slopes has 3 methods. Of the 15 that aren't close to zero, they agree on every sign, and their range is a median 9% of the largest size. They agree on the order of the charges' volumes.", "series_in_HSE06": {"hydrostatic_pressure": {"volume_change_%": [-1.5, 0.0, 1.5], "pressure_GPa": [0.74, 0.0, -0.69], "band_gap_eV": [2.234, 2.156, 2.078], "charge_0": {"change_in_formation_energy_meV": [8, 0, -24], "mean_distance_from_an_empty_site_of_Zn_to_its_neighbours_Å": [2.423, 2.465, 2.508], "mean_distance_from_an_empty_site_of_Te_to_its_neighbours_Å": [3.267, 3.303, 3.337]}, "charge_-2": {"change_in_formation_energy_meV": [-159, 0, 118], "mean_distance_from_an_empty_site_of_Zn_to_its_neighbours_Å": [2.433, 2.476, 2.521], "mean_distance_from_an_empty_site_of_Te_to_its_neighbours_Å": [2.301, 2.365, 2.443]}, "(0/-2)_above_the_valence_band_eV": [1.589, 1.673, 1.744]}, "biaxial_strain_on_(0 0 1)_unless_another_is_named": {"strain_%": [-2.0, -1.0, 0.0, 1.0, 2.0], "stress_GPa": [-1.41, -0.68, 0.0, 0.64, 1.24], "volume_change_per_unit_strain": 0.93, "band_gap_eV": [2.187, 2.174, 2.156, 2.055, 1.957], "rise_of_the_valence_top_beyond_its_mean_slope_meV": [60, 29, 0, 51, 98], "what_spin–orbit_coupling_would_add_to_that_rise_meV": [3, 2, 0, -24, -44], "charge_0": {"change_in_formation_energy_meV": [-23, 0, 0, -20, -59], "mean_distance_from_an_empty_site_of_Zn_to_its_neighbours_Å": [2.415, 2.439, 2.465, 2.492, 2.521], "mean_distance_from_an_empty_site_of_Te_to_its_neighbours_Å": [3.26, 3.281, 3.303, 3.325, 3.347]}, "charge_-2": {"plane": ["(0 0 1)", "(0 0 1)", null, "(1 0 0)", "(1 0 0)"], "change_in_formation_energy_meV": [-448, -206, 0, -52, -118], "mean_distance_from_an_empty_site_of_Zn_to_its_neighbours_Å": [2.427, 2.451, 2.476, 2.504, 2.534], "mean_distance_from_an_empty_site_of_Te_to_its_neighbours_Å": [2.318, 2.337, 2.365, 2.422, 2.467]}, "(0/-2)_above_the_valence_band_eV": [1.461, 1.57, 1.673, 1.657, 1.643]}, "uniaxial_stress_along_[1 1 0]_unless_another_is_named": {"strain_%": [-1.0, 0.0, 1.0], "stress_GPa": [-0.66, 0.0, 0.64], "volume_change_per_unit_strain": 0.46, "band_gap_eV": [2.129, 2.156, 2.106], "rise_of_the_valence_top_beyond_its_mean_slope_meV": [48, 0, 25], "what_spin–orbit_coupling_would_add_to_that_rise_meV": [-22, 0, -2], "charge_0": {"direction": ["[1 1 0]", null, "[1 -1 0]"], "change_in_formation_energy_meV": [-7, 0, -18], "mean_distance_from_an_empty_site_of_Zn_to_its_neighbours_Å": [2.454, 2.465, 2.481], "mean_distance_from_an_empty_site_of_Te_to_its_neighbours_Å": [3.297, 3.303, 3.318]}, "charge_-2": {"direction": ["[1 -1 0]", null, "[0 1 1]"], "change_in_formation_energy_meV": [-203, 0, -40], "mean_distance_from_an_empty_site_of_Zn_to_its_neighbours_Å": [2.462, 2.476, 2.494], "mean_distance_from_an_empty_site_of_Te_to_its_neighbours_Å": [2.35, 2.365, 2.417]}, "(0/-2)_above_the_valence_band_eV": [1.575, 1.673, 1.662]}}, "run_times": ["r²SCAN relaxation and search for lower states of the perfect supercell, in the DFT code (256 atoms): 494 s on 32 vCPUs (AMD EPYC).", "r²SCAN relaxation, in the DFT code, 5 runs (254 atoms): 183 to 650 s each on 32 vCPUs (AMD EPYC 9755, Intel Xeon 6975P-C).", "HSE06 relaxation and search for lower states of the perfect supercell, in the DFT code (256 atoms): 110 s on one H100.", "HSE06 relaxation and search for lower states, in the DFT code, 2 runs (254 atoms): 117 to 131 s each on one H100.", "HSE06 relaxations and searches for lower states under strain of the perfect supercell, in the DFT code, 6 runs (256 atoms): 213 to 430 s each on one H100.", "HSE06 relaxations and searches for lower states under strain, in the DFT code, 2 runs (254 atoms): 894 to 986 s each on one H100.", "DD-r²SCAN relaxation and search for lower states of the perfect supercell, in the DFT code (256 atoms): 155 s on one H100.", "DD-r²SCAN relaxation and search for lower states, in the DFT code, 2 runs (254 atoms): 163 to 176 s each on one H100.", "r²SCAN relaxation and search for lower states, in the DFT code, 2 runs (254 atoms): 637 to 802 s each on 32 vCPUs (AMD EPYC 9755)."]}